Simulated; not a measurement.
{"title": "Electromigration barriers: the divacancy in PtAl", "crystal": {"formula": "PtAl", "structure": "B20", "space group": "P2_13 (198)", "r²SCAN conventional cell's edges in Å, and its angles": [4.88, 4.88, 4.88, 90.0, 90.0, 90.0]}, "method": "Plane-wave PAW DFT in our DFT code, in a periodic cell of 128 sites, at the perfect crystal's lattice at 0 K, with no spin–orbit coupling or zero-point energy. The learned potential PET-MAD proposed the starting structures, and gives none of the values. Structures and vibrations are r²SCAN's, without spin, with 0.25 eV of Gaussian smearing and k-points about 0.23 Å⁻¹ apart. Energies are single points on an interpolated mesh that is three times as fine, extrapolated from 0.15 eV of smearing to none, each with a search for lower electronic and magnetic states at 0.32 Å⁻¹. PBEsol and RPBE take those structures, scaled to their own volumes of the crystal. The smooth cutoff's middle is 570 eV in r²SCAN and 360 eV in the others. Each energy is corrected to zero pressure, by r²SCAN's stress and bulk modulus. The vibrations of form 2, the saddle of hop 3 and the saddle of hop 5 were run separately.", "lab_check": "This method missed its lab check. The main method differed from the measured values of 12 energies of vacancies' formation and migration by 12% on average; 5 elements' activation energies of self-diffusion by 3% on average; 5 elements' diffusion coefficients at high temperatures by a factor of 6.9 on average (all too low); 7 tracers' activation energies in compounds by 27% on average (5 too high); and 4 tracers' diffusion coefficients in compounds by a factor of 110 on average (all too low). Those are in Al, Co, Cu, Mo, MoSi2, Ni2Si, Ni3Al, NiAl, TiAl and W, and we found no firm value for Ru, Rh or Ir. Only the compounds' tracers were outside our limits. Compounds were taken as exactly stoichiometric, though a slight excess of one element can move their energies by more than these misses.", "our_tests": "In r²SCAN, in five or six crystals of high symmetry, cells of over twice the size moved 24 single defects' formation energies by 2% on average (0.13 eV at most), and 10 vacancies' barriers by 2% (0.08 eV). One of those cells' 9 searches for an interstitial missed its lowest form, by 0.2 eV. Denser k-points moved such energies by under 1% on average, and prefactors by up to threefold. A second search, on another potential, repeated 20 of 20 defects' barriers, and VASP's single points differed on 13 by under 1% on average (0.04 eV at most). A search can still miss a lower form or route. ", "about": "As this defect travels it carries 1 Al atom the other way and 1 Pt atom the other way. A migration barrier is the highest saddle of the lowest route found on which the defect advances without end, over the lowest form that has the same atoms, which needn't lie on that route. How much it carries depends on its number too, so the activation energy adds its formation energy, with atoms taken from or given to the bulk. That is an effective energy at 300 °C, with the chemical potentials that the bulk's single defects set at the exact composition. Rates are from classical harmonic transition-state theory, with the forms in equilibrium with each other, and are poor for barriers under about 0.15 eV. All methods use r²SCAN's vibrations of all the free atoms, in which any mode under 1.0 THz counts as that, but for a saddle's unstable one. Diffusion is that of a walk on the listed hops. A hop with no prefactor of its own takes that of r²SCAN's limiting one, and a form with no vibrations of its own takes the entropy of r²SCAN's lowest. The walk's count of parallel paths can be threefold off. The temperatures stand for a working chip, an accelerated test and the hottest step in making its wiring, at zero pressure. The current's force isn't calculated here. Lengths are in Å, volumes in Å³, charges in e and moments in μB. Bader charges are rough, and are left out where the program found their basins unstable.", "search": {"about": "The potential tried hops of near atoms of either element into an empty site, and of two in a chain where one alone fell back. The defect had to stay within about 5 Å across, with at most three further misplaced atoms or empty sites. It sought no saddle over 7 eV. r²SCAN screened the likely hops by single points, and refined the lowest routes by climbing-image elastic bands.", "on the potential": {"forms": 206, "elastic bands": 540}, "in r²SCAN": {"single points": 34, "relaxations": 6, "elastic bands": 5}}, "effective formation energy of its lowest form, eV": {"r²SCAN": 2.9, "PBEsol": 3.08, "RPBE": 2.59, "spread": "0.49 eV, or 17% of their mean size"}, "binding energy of form 1 against its parts far apart (Al vacancy and Pt vacancy), in eV, positive if bound": {"r²SCAN": 0.31, "PBEsol": 0.3, "RPBE": 0.29}, "supercell": [[9.7591, 9.7591, 0.0], [9.7591, 0.0, 9.7591], [9.7591, -9.7591, 0.0]], "perfect crystal, in r²SCAN": {"Al": {"mean Bader charge": 2.21, "mean Bader volume": 4.8}, "Pt": {"mean Bader charge": -2.21, "mean Bader volume": 24.3}}, "forms, with energies over each method's lowest": [{"form": 1, "energy, eV": {"r²SCAN": 0.0, "PBEsol": 0.0, "RPBE": 0.0}, "in r²SCAN": {"parts": [{"part": "Al vacancy", "neighbours": {"Pt": "1 at 2.57, 2 at 2.58, 1 at 2.61, 1 at 2.63, 1 at 2.64", "Al": "3 at 2.92, 1 at 2.95, 1 at 2.97, 1 at 2.99"}, "neighbours in the perfect cell": {"Pt": "6 at 2.61, 1 at 2.63", "Al": "6 at 3.02"}, "neighbours' mean Bader charges": {"Pt": -2.05, "Al": 2.16}}, {"part": "Pt vacancy", "neighbours": {"Al": "1 at 2.49, 1 at 2.51, 2 at 2.55, 1 at 2.60, 1 at 2.61", "Pt": "1 at 2.89, 5 at 2.96 to 2.99"}, "neighbours in the perfect cell": {"Al": "6 at 2.61, 1 at 2.63", "Pt": "6 at 3.02"}, "neighbours' mean Bader charges": {"Al": 2.15, "Pt": -2.39}}], "the parts' distances from each other": [2.61], "structure": {"elements, in order": "Al63Pt63", "positions": [[3.2026, 0.7881, 1.6872], [11.4487, -6.5543, 0.7862], [20.3169, 1.6914, 3.2042], [8.9864, -0.754, 4.1159], [8.0896, -4.1165, 1.6774], [6.5632, -1.6703, 0.7635], [15.3997, 6.5643, 3.2001], [8.946, 4.1549, 4.0783], [8.0627, 0.7869, 1.6907], [6.5723, 3.2431, 0.8007], [5.6082, 1.6933, 3.2006], [18.7639, -5.6389, 8.999], [8.0742, 0.7665, 6.5472], [16.2804, -6.5126, 5.6381], [25.1577, 1.6804, 8.0825], [18.7553, -0.7607, 4.118], [8.0047, 5.5758, 1.7416], [16.3091, -1.697, 0.7702], [15.3988, -3.3195, 3.211], [13.8879, -0.7751, 4.1174], [13.0081, -4.1687, 1.7572], [11.4429, -1.6864, 0.7668], [10.551, -3.2118, 3.2006], [13.8685, -0.7511, 9.0015], [12.9895, -4.161, 6.5071], [11.4474, -1.6889, 5.6339], [20.2712, 6.5505, 8.0796], [13.8787, 4.1212, 4.1162], [12.9583, 0.7574, 1.6796], [11.4331, 3.2016, 0.7599], [10.498, 1.6915, 3.2038], [13.8851, 4.106, 9.0168], [12.9585, 0.7591, 6.5452], [11.432, 3.2047, 5.6314], [10.5074, 1.6772, 8.0704], [13.8636, 9.0196, 4.1142], [12.9527, 5.6481, 1.6725], [11.429, 8.0732, 0.7539], [10.5019, 6.5525, 3.2054], [23.6391, -0.7725, 9.0055], [12.9623, 5.6472, 6.5682], [21.1926, -1.6717, 5.6364], [20.2837, -3.1986, 8.0843], [18.7564, -0.7598, 8.9952], [17.8212, -4.1292, 6.5322], [16.3053, -1.6968, 5.6284], [15.3938, -3.2038, 8.0824], [18.7855, 4.1189, 4.1071], [17.8469, 0.75, 1.6811], [16.3185, 3.2008, 0.7655], [15.4059, 1.6775, 3.2018], [18.7541, 4.1164, 8.9999], [17.8503, 0.7612, 6.5525], [16.3299, 3.201, 5.6379], [15.398, 1.6864, 8.078], [18.7533, 8.9868, 9.0034], [17.8475, 5.6387, 6.5567], [16.3188, 8.0805, 5.6405], [15.3926, 6.5536, 8.0826], [23.6337, 4.121, 8.9966], [22.724, 0.7853, 6.5464], [21.2779, 3.2284, 5.6077], [20.2842, 1.6846, 8.0752], [10.5167, -9.0034, 0.7512], [11.4647, -5.6382, 3.2002], [12.9921, -8.0489, 4.1196], [13.9248, -6.5751, 1.6865], [5.6354, -4.1163, 0.7611], [6.5642, -0.7488, 3.1985], [8.0814, -3.1967, 4.1202], [9.0085, -1.6772, 1.6914], [5.64, 0.7632, 0.744], [7.9864, 1.7852, 4.1193], [8.9685, 3.2061, 1.7128], [15.3971, -8.9933, 5.6272], [16.3298, -5.6228, 8.0902], [17.8323, -8.0771, 9.0008], [18.7631, -6.559, 6.5565], [15.3998, -4.1606, 0.7978], [16.3232, -0.7598, 3.1871], [17.7829, -3.2298, 4.1114], [18.7478, -1.7113, 1.6892], [10.5245, -4.13, 0.7578], [11.4377, -0.7421, 3.1918], [12.9827, -3.172, 4.1509], [13.8875, -1.6914, 1.6947], [10.5276, -4.1263, 5.626], [11.4379, -0.7557, 8.0612], [12.9478, -3.1972, 8.9926], [13.8895, -1.6918, 6.5751], [10.4985, 0.7648, 0.7534], [11.4452, 4.13, 3.1914], [12.9528, 1.6818, 4.1207], [13.8835, 3.1962, 1.6839], [10.4914, 0.7556, 5.6159], [21.2106, -5.6377, 8.0797], [12.9349, 1.6776, 8.9867], [13.8801, 3.1968, 6.5588], [10.4896, 5.628, 0.7641], [21.1944, -0.7638, 3.1826], [12.9512, 6.5694, 4.1236], [4.12, -1.6744, 1.6828], [20.2756, -4.1234, 5.6336], [21.2079, -0.755, 8.0778], [22.7262, -3.2049, 9.0342], [23.6405, -1.6751, 6.5592], [15.3836, -4.1664, 5.6134], [16.3202, -0.7574, 8.063], [17.8288, -3.192, 8.9979], [18.7611, -1.6968, 6.5511], [15.3959, 0.7528, 0.7573], [16.3292, 4.1259, 3.1957], [17.848, 1.6903, 4.1197], [9.0014, -6.5713, 1.679], [15.3998, 0.7575, 5.6341], [16.3279, 4.1271, 8.0617], [17.8308, 1.6928, 8.9976], [18.7891, 3.1966, 6.5534], [15.3928, 5.6359, 5.63], [26.0831, -0.755, 8.073], [17.8177, 6.5525, 9.0221], [9.0061, -1.6896, 6.5603], [20.2894, 0.7665, 5.628], [21.2064, 4.1277, 8.0707], [22.7119, 1.6753, 9.0125], [13.9281, -6.5564, 6.5945]]}}}, {"form": 2, "energy, eV": {"r²SCAN": 0.11, "PBEsol": 0.14, "RPBE": 0.12}, "in r²SCAN": {"parts": ["Al vacancy", "Pt vacancy"], "the parts' distances from each other": [5.54], "its vibrations' entropy over form 1's, with thermal expansion, in k": -0.2, "its share of these defects at 300 °C": 0.08}}, {"form": 3, "energy, eV": {"r²SCAN": 0.19, "PBEsol": 0.18, "RPBE": 0.17}, "in r²SCAN": {"parts": ["Al vacancy", "Pt vacancy"], "the parts' distances from each other": [2.6]}}, {"form": 4, "energy, eV": {"r²SCAN": 0.6, "PBEsol": 0.48, "RPBE": 0.56}, "in r²SCAN": {"parts": ["Pt vacancy", "Pt vacancy", "Pt on Al's site"], "the parts' distances from each other, from an antisite's lattice site": [4.26, 2.61, 2.61]}}], "hops, with energies likewise": [{"hop": 1, "from form": 3, "to form": 1, "moves": ["Al goes 2.83 Å, from Al's site to Al's site"], "saddle, eV": {"r²SCAN": 0.7, "PBEsol": 0.63, "RPBE": 0.63}}, {"hop": 2, "from form": 1, "to form": 1, "moves": ["Al goes 2.95 Å, from Al's site to Al's site"], "saddle, eV": {"r²SCAN": 0.83, "PBEsol": 0.8, "RPBE": 0.79}}, {"hop": 3, "from form": 4, "to form": 1, "moves": ["Pt goes 2.66 Å along about ⟨1-20⟩, from Al's site to Pt's site"], "saddle, eV": {"r²SCAN": 1.21, "PBEsol": 1.15, "RPBE": 1.08}, "r²SCAN Vineyard prefactor from form 1, THz": 5.7}, {"hop": 4, "from form": 1, "to form": 3, "moves": ["Pt goes 3.03 Å, from Pt's site to Pt's site"], "saddle, eV": {"r²SCAN": 1.21, "PBEsol": 1.15, "RPBE": 1.06}, "r²SCAN Vineyard prefactor from form 1, THz": 21.0}, {"hop": 5, "from form": 1, "to form": 4, "moves": ["Pt goes 2.42 Å, from Pt's site to Al's site"], "saddle, eV": {"r²SCAN": 1.29, "PBEsol": 1.24, "RPBE": 1.14}, "r²SCAN Vineyard prefactor from form 1, THz": 6.4}], "directions": {"in any direction": {"the hops in one period of r²SCAN's route, each in some orientation and sense": [4, 1, 2, 4, 1, 2], "limiting hop": {"r²SCAN": 4, "PBEsol": 4, "RPBE": 4}, "migration barrier, eV": {"r²SCAN": 1.21, "PBEsol": 1.15, "RPBE": 1.06, "spread": "0.15 eV, or 13% of their mean size"}, "activation energy, with its formation, eV": {"r²SCAN": 4.11, "PBEsol": 4.23, "RPBE": 3.65, "spread": "0.58 eV, or 15% of their mean size"}, "r²SCAN migration volume": -0.8, "r²SCAN barrier in the fixed cell, with the structures' own k-points and smearing, eV": {"our DFT code": 1.28, "VASP's single points on our DFT code's structures": 1.28}, "rates": {"r²SCAN unstable mode, i THz": 2.2, "r²SCAN Vineyard prefactor from form 1, in the fixed cell, THz": 21.0, "prefactor with thermal expansion, as used, THz": 14.0, "log10 of the passages over one such saddle each way, per second, over the number of defects in the lowest form": {"100 °C": {"r²SCAN": -3.2, "PBEsol": -2.4, "RPBE": -1.2, "spread": 2.0}, "300 °C": {"r²SCAN": 2.5, "PBEsol": 3.0, "RPBE": 3.8, "spread": 1.3}, "400 °C": {"r²SCAN": 4.1, "PBEsol": 4.5, "RPBE": 5.2, "spread": 1.1}}}, "log10 of the defect's own diffusion coefficient at 300 °C, in cm²/s": {"r²SCAN": -12.9, "PBEsol": -12.4, "RPBE": -11.6}, "limiting saddle, in r²SCAN": {"moving atoms": [{"element": "Pt", "off the straight line": 0.55, "neighbours": {"Al": "1 at 2.45, 1 at 2.53, 1 at 2.56, 1 at 2.65, 1 at 2.99, 1 at 3.14", "Pt": "1 at 2.84, 1 at 2.93"}, "Bader charge": -1.63, "Bader volume": 26.7}], "structure": {"elements, in order": "Al63Pt63", "positions": [[3.2469, 0.8161, 1.7099], [11.4167, -6.5622, 0.7883], [20.3517, 1.6979, 3.2003], [8.9962, -0.7657, 4.1158], [8.0946, -4.1262, 1.6689], [6.5673, -1.6884, 0.7495], [15.4041, 6.551, 3.1943], [8.9551, 4.1354, 4.0694], [8.0743, 0.7623, 1.6736], [6.5123, 3.1952, 0.9068], [5.5877, 1.6246, 3.1318], [18.7574, -5.6468, 8.9812], [8.0674, 0.7687, 6.5353], [16.1862, -6.5243, 5.4892], [25.1637, 1.6807, 8.0549], [18.7713, -0.7553, 4.1201], [7.9783, 5.5542, 1.7447], [16.3123, -1.6784, 0.7558], [15.4, -3.1596, 3.2186], [13.8838, -0.7628, 4.119], [13.0945, -4.1998, 1.8077], [11.4504, -1.6952, 0.7647], [10.5558, -3.214, 3.1963], [13.8701, -0.7469, 9.001], [12.9736, -4.1514, 6.5287], [11.4448, -1.6897, 5.6359], [20.2732, 6.5552, 8.0846], [13.8789, 4.1175, 4.1059], [12.9629, 0.7579, 1.6735], [11.4425, 3.1995, 0.753], [10.5001, 1.6786, 3.198], [13.8819, 4.109, 8.9544], [12.9631, 0.7684, 6.5601], [11.418, 3.1965, 5.6258], [10.5095, 1.6784, 8.0653], [13.8713, 9.0114, 4.1075], [12.9548, 5.641, 1.6668], [11.4397, 8.0744, 0.7563], [10.5097, 6.5466, 3.1984], [23.643, -0.7734, 8.9924], [12.9554, 5.6423, 6.5578], [21.1906, -1.6746, 5.6378], [20.2849, -3.2067, 8.0841], [18.7523, -0.7616, 8.9987], [17.8071, -4.1331, 6.5201], [16.3131, -1.6901, 5.6397], [15.4005, -3.2089, 8.0645], [18.777, 4.1124, 4.1089], [17.8551, 0.7526, 1.6742], [16.3167, 3.2021, 0.7427], [15.4092, 1.6831, 3.2008], [18.7413, 4.1189, 9.0153], [17.8483, 0.766, 6.5611], [16.3318, 3.1952, 5.6452], [15.3863, 1.6972, 8.1033], [18.7622, 8.9914, 8.9997], [17.8431, 5.6381, 6.5693], [16.3236, 8.0698, 5.6362], [15.4006, 6.5594, 8.0687], [23.6355, 4.1197, 8.9862], [22.7205, 0.7808, 6.5442], [21.2629, 3.2255, 5.6035], [20.282, 1.6838, 8.0794], [10.5199, -9.0151, 0.7586], [11.4845, -5.6326, 3.1713], [13.0496, -7.9992, 4.096], [15.3333, -5.6841, 3.1238], [5.641, -4.1285, 0.7467], [6.5762, -0.7714, 3.186], [8.0872, -3.2089, 4.1182], [9.0175, -1.6962, 1.6852], [5.6164, 0.7587, 0.742], [8.0077, 1.7214, 4.0971], [8.9946, 3.1981, 1.6967], [15.385, -9.0276, 5.6223], [16.3257, -5.6373, 8.0453], [17.8344, -8.0783, 8.9877], [18.7253, -6.5664, 6.5135], [15.365, -4.171, 0.7158], [16.3399, -0.7399, 3.1927], [17.8104, -3.2151, 4.1059], [18.7469, -1.7192, 1.6852], [10.5481, -4.1477, 0.7636], [11.4346, -0.7417, 3.1872], [12.9652, -3.1653, 4.1637], [13.8896, -1.6844, 1.6796], [10.5211, -4.1357, 5.6173], [11.4568, -0.7394, 8.0701], [12.9545, -3.1963, 8.9913], [13.8849, -1.6802, 6.5742], [10.5104, 0.7557, 0.7453], [11.4462, 4.1212, 3.1883], [12.9542, 1.6764, 4.1133], [13.8875, 3.1942, 1.6744], [10.5117, 0.7502, 5.6236], [21.1963, -5.6519, 8.0637], [12.9471, 1.7479, 9.0838], [13.8744, 3.1895, 6.5401], [10.4929, 5.6346, 0.7669], [21.209, -0.766, 3.1851], [12.9537, 6.5633, 4.1178], [4.127, -1.6895, 1.6816], [20.2701, -4.1237, 5.6311], [21.2064, -0.7573, 8.0779], [22.7163, -3.2175, 9.0312], [23.6337, -1.6886, 6.5572], [15.3576, -4.1366, 5.6069], [16.3244, -0.7516, 8.0688], [17.8354, -3.2085, 8.9902], [18.7589, -1.6966, 6.5626], [15.4023, 0.7603, 0.7464], [16.3284, 4.12, 3.1942], [17.862, 1.6912, 4.1206], [8.987, -6.5743, 1.6769], [15.3993, 0.7605, 5.6425], [16.329, 4.1067, 8.0823], [17.826, 1.6934, 9.0154], [18.786, 3.2014, 6.5625], [15.3975, 5.628, 5.6306], [26.089, -0.7552, 8.0656], [17.8148, 6.5571, 9.0268], [9.0132, -1.6905, 6.5637], [20.2932, 0.7689, 5.627], [21.1937, 4.1275, 8.0784], [22.7189, 1.6681, 9.0084], [13.9052, -6.5596, 6.5958]]}}}}, "for reference, copper's vacancy, calculated alike": {"migration barrier, eV": {"r²SCAN": 0.81, "PBEsol": 0.82, "RPBE": 0.69}, "activation energy, with its formation, eV": {"r²SCAN": 1.96, "PBEsol": 2.07, "RPBE": 1.68}}, "run_times": ["r²SCAN relaxation of the crystal, and its stresses in each functional, in our DFT code (8 atoms): 62 s on 16 vCPUs (AMD EPYC).", "r²SCAN relaxation in our DFT code (128 atoms): 7 s on one H200.", "r²SCAN single point, with a search for lower electronic states, in our DFT code (128 atoms): 23 s on one H200.", "PBEsol single point, with a search for lower electronic states, in our DFT code (128 atoms): 15 s on one H200.", "RPBE single point, with a search for lower electronic states, in our DFT code (128 atoms): 13 s on one H200.", "r²SCAN vibrations in our DFT code, 2 runs (128 atoms): 16 s each on one H200.", "search for forms and paths on a learned potential (126 atoms): 5,748 s on 16 vCPUs (AMD EPYC).", "r²SCAN single points on proposed structures in our DFT code, 6 runs (126 atoms): 16 to 26 s each on one H100.", "r²SCAN relaxation in our DFT code, 6 runs (126 atoms): 10 to 13 s each on one H100.", "r²SCAN climbing-image elastic band in our DFT code, 5 runs (126 atoms): 31 to 43 s each on one H100.", "r²SCAN single point, with a search for lower electronic states, in our DFT code, 9 runs (126 atoms): 24 to 30 s each on one H100.", "PBEsol single point, with a search for lower electronic states, in our DFT code, 9 runs (126 atoms): 15 to 22 s each on one H100.", "RPBE single point, with a search for lower electronic states, in our DFT code, 9 runs (126 atoms): 15 to 20 s each on one H100.", "r²SCAN vibrations, for some of the atoms, in our DFT code, 16 runs (126 atoms): 195 to 227 s each on one H100."]}